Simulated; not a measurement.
{"formula": "Sr2RhGe2", "space_group": "C2/m", "property": "plasma frequency and Fermi velocity", "method": {"name": "r²SCAN", "program": "The DFT code and BoltzTraP2 26.3.1", "known_error": "In our tests on 28 metals, its plasma frequencies missed the measured ones by 13% in the median and were mostly too high, most of all in the magnets Fe and FeSn, at 1.7 and 2.6 times the measured."}, "notes": ["BoltzTraP2 interpolated the bands from 248 irreducible k-points. The sums over the Fermi surface are at 300 K, without spin–orbit coupling. The plasma frequency is Drude's, unscreened. All electrons are taken to have one mean free path λ, which isn't calculated. Correlations that make electrons heavier are left out."], "caution": "The crystal's structure or ground state is in some doubt; see the notes after the results.", "structure": {"cell": {"a": 11.887, "b": 4.443, "c": 10.858, "beta": 120.01}, "sites": [["Sr", "4i", 0.0043, 0, 0.1695], ["Sr", "4i", 0.1814, 0, 0.6043], ["Rh", "4i", 0.2796, 0, 0.1223], ["Ge", "4i", 0.3278, 0, 0.9292], ["Ge", "4i", 0.5012, 0, 0.6255]], "relaxed_in": "r²SCAN", "starting_structure": "a guess, made by putting other elements into a known structure and scaling its cell"}, "values": {"plasma_frequency_eV": 2.53, "rms_fermi_velocity_1e5_m_per_s": 3.9, "resistivity_times_mean_free_path_1e-16_ohm_m2": 31.8, "lowest_plasma_frequency_eV": 1.63, "highest_plasma_frequency_eV": 3.44, "resistivity_times_mean_free_path_along_best_axis_1e-16_ohm_m2": 17.6, "resistivity_times_mean_free_path_along_worst_axis_1e-16_ohm_m2": 70.9}, "ground_state": {"method": "r²SCAN", "program": "dft", "energy_above_hull_meV_per_atom": 71, "magnetic_order": "none"}, "notes_on_the_results": {"notes": ["The plasma frequency is 3.44 eV along b, 2.18 along [101] and 1.63 at 5° from [10−1], with a root mean square of 2.53. On their own k-mesh, these sums have 0.40 states per eV and atom at the Fermi level.", "The resistivity times λ is 17.6 × 10⁻¹⁶ Ω m² along b, 42.9 at 3° from [101] and 70.9 at 9° from [10−1], with a harmonic mean of 31.8.", "The remaining notes are on the crystal's structure and ground state.", "The crystal's relaxation moved far from the starting structure."]}, "run_times": {"this_property": ["r²SCAN single point with band energies, 3 runs (10 atoms, 200 k-points): from 14 s (bands at 112 k-points) to 24 s (bands at 320 k-points) on 16 vCPUs (AMD EPYC), summing to 61 s.", "BoltzTraP2, band interpolation and Boltzmann transport, 2 runs (10 atoms, 6 bands): 2 s (112 irreducible k-points) and 3 s (248 irreducible k-points) on 4 vCPUs (AMD EPYC).", "Together these used 17 vCPU-minutes."]}}